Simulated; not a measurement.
{"property": "how strain changes a point defect's energies", "host": "monoclinic ZrO2", "formula": "ZrO2", "defect": "a vacancy of Zr", "symbol": "v_Zr", "method": "Plane-wave PAW DFT, in a supercell of 144 sites with one k-point away from Γ, Gaussian smearing of 0.01 eV and no symmetry, at 0 K and without vibrations, dispersion or spin–orbit coupling. Each charge starts from its own lowest site, structure and spin, which a search of many sites, rebonded shapes and random moves had found in r²SCAN and HSE06, without strain and with an older build. HSE06 relaxed the atoms to 0.005 eV/Å without strain, and to 0.01 at each strain of the series. DD-r²SCAN and r²SCAN each moved the atoms again, without strain. Each method has its own lattice and elastic constants, and its cutoff's middle is 510 eV in HSE06, 570 eV in DD-r²SCAN and 570 eV in r²SCAN. DD-r²SCAN is a dielectric-dependent global hybrid on r²SCAN, whose 20.6% of exact exchange is the inverse of r²SCAN's optical permittivity. Each relaxed cell was searched for lower electronic states. A strained one starts from the unstrained structure and magnetic order, so another form may come lower under strain. Dipoles come from the stress less the perfect supercell's, averaged over the defect's own symmetry. Charged formation energies have Kumagai and Oba's correction, with r²SCAN's static permittivity and its slope in the strain. Their dipoles take the band edge's own slope, in place of the program's estimated offset.", "known_error": "Against measurements, and as a share of their mean size, HSE06 missed the volumes of 12 dopants in Si, Ge, GaAs and diamond by 20% on average, the pressure shifts of 16 levels in Si, Ge, GaAs and InP by 19%, and the traceless dipoles of 6 defects in Si and diamond by 26%, with every clear sign right. Most of those levels' shifts are largely the band's own. No other host was checked, and so no oxide or nitride.", "definitions": "Strain and stress are positive in tension. The conventional cell's a lies along x and its b in the plane of x and y, and tensors are listed as xx, yy, zz, yz, xz and xy. The elastic dipole is minus the formation energy's slope in the strain, with the atoms' chemical potentials fixed. The relaxation volume is that energy's slope in the pressure, where 1 Å³ is 6.24 meV/GPa. It's the crystal's change of volume at a fixed number of sites. An atom's listed neighbours are only its nearest, and may leave out bonds that are over about a tenth longer. So these volumes and the series leave out the new site that a vacancy's atom may take elsewhere, which its formation volume and enthalpy would include. A charged defect's values depend on where its electrons go, and have the Fermi level tied to the valence band's top unless they name the conduction band. Where a strain splits either edge, dipoles and slopes take its mean, while the series takes the highest valence state and the lowest conduction one. Under biaxial strain the crystal is a film on the named plane with a free face, and under uniaxial stress a bar along the named direction with free sides, both by linear elasticity. The values hold only for the printed form and its copies under the host's symmetry. Any form on an unlike site or along an unlike bond wasn't strained, though it can lie close in energy and have slopes of the other sign.", "notes": ["By the search it can also take the charge -1 and 0, at which it wasn't strained."], "host_crystal": {"space_group": "P2_1/c", "a_b_c_Å": {"HSE06": [5.15, 5.197, 5.323], "DD-r²SCAN": [5.135, 5.199, 5.305], "r²SCAN": [5.153, 5.225, 5.33]}, "β_in_HSE06_degrees": 99.6, "volume_per_atom_Å3": {"HSE06": 11.71, "DD-r²SCAN": 11.65, "r²SCAN": 11.8}, "bulk_modulus_GPa": {"HSE06": 203, "DD-r²SCAN": 185, "r²SCAN": 176}, "elastic_constants_in_HSE06_GPa": {"C11": 344, "C12": 177, "C13": 107, "C15": 45, "C22": 393, "C23": 170, "C25": -6, "C33": 293, "C35": 1, "C44": 87, "C46": -10, "C55": 92, "C66": 130}, "band_gap_eV": {"HSE06": 5.3, "DD-r²SCAN": 6.02, "r²SCAN": 4.15}, "gap_under_pressure_meV_per_GPa": {"HSE06": -3.6, "DD-r²SCAN": 1.9, "r²SCAN": 0.8}, "dipole_to_add_per_unit_charge_for_the_conduction_band_in_HSE06_eV": [0.1, 3.7, -3.5, 0.0, -2.1, 0.0]}, "states": [{"charge": -4, "net_spin_μB": 0, "structure_in_HSE06": {"point_group_within_0.1_Å": "1", "in_words": "A site of Zr, which in the perfect crystal has 7 neighbours at a mean 2.15 Å, is empty, with 2 O at 2.16 to 2.21 Å and 5 O at 2.37 to 2.50 Å from its middle. The host's other largest moves are O by 0.30 Å.", "nearest_atoms_Å": ["O -1.18 -1.67 0.71", "O -1.83 1.14 -0.35", "O 0.77 1.58 1.54", "O -0.72 -0.72 -2.17", "O 1.27 1.67 -1.31", "O 1.81 -1.27 -1.17", "O 1.31 -1.20 1.76"]}, "elastic_dipole_eV": {"HSE06": [21.5, 10.0, -0.9, 0.7, -1.1, 0.4], "DD-r²SCAN": [22.5, 8.9, 2.7, 0.8, -1.4, 0.4], "r²SCAN": [21.1, 8.0, 2.3, 0.7, -1.1, 0.3]}, "relaxation_volume_Å3": {"HSE06": 7.7, "DD-r²SCAN": 10.1, "r²SCAN": 9.8}, "relaxation_volume_with_the_Fermi_level_at_the_conduction_band_Å3": {"HSE06": 10.0, "DD-r²SCAN": 8.9, "r²SCAN": 9.3}, "slopes_of_the_formation_energy": {"meV_per_%_of_biaxial_strain": {"(0 0 1)": {"HSE06": -328, "DD-r²SCAN": -291, "r²SCAN": -272}}, "meV_per_%_of_strain_under_uniaxial_stress": {"[1 0 0]": {"HSE06": -181, "DD-r²SCAN": -192, "r²SCAN": -182}}}}], "agreement_of_the_methods": "Each of the defect's volumes and slopes has 3 methods. Of the 4 that aren't close to zero, they agree on every sign, and their range is a median 14% of the largest size.", "series_in_HSE06": {"hydrostatic_pressure": {"volume_change_%": [-1.5, 0.0, 1.5], "pressure_GPa": [2.91, 0.0, -3.05], "band_gap_eV": [5.294, 5.296, 5.311], "charge_-4": {"change_in_formation_energy_meV": [166, 0, -138], "mean_distance_from_an_empty_site_of_Zr_to_its_neighbours_Å": [2.345, 2.362, 2.385]}}, "biaxial_strain_on_(0 0 1)": {"strain_%": [-2.0, -1.0, 0.0, 1.0, 2.0], "stress_GPa": [-8.19, -4.09, 0.0, 3.97, 7.74], "volume_change_per_unit_strain": 1.05, "band_gap_eV": [5.553, 5.396, 5.296, 5.226, 5.17], "rise_of_the_valence_top_beyond_its_mean_slope_meV": [-42, -12, 0, -10, -36], "charge_-4": {"change_in_formation_energy_meV": [680, 347, 0, -313, -605], "mean_distance_from_an_empty_site_of_Zr_to_its_neighbours_Å": [2.322, 2.341, 2.362, 2.383, 2.404]}}, "uniaxial_stress_along_[1 0 0]": {"strain_%": [-1.0, 0.0, 1.0], "stress_GPa": [-2.3, 0.0, 2.43], "volume_change_per_unit_strain": 0.47, "band_gap_eV": [5.296, 5.296, 5.285], "charge_-4": {"change_in_formation_energy_meV": [178, 0, -189], "mean_distance_from_an_empty_site_of_Zr_to_its_neighbours_Å": [2.36, 2.362, 2.367]}}}, "run_times": ["HSE06 relaxation and search for lower states of the perfect supercell, in the DFT code (144 atoms): 37 s on one H200.", "HSE06 relaxation and search for lower states, in the DFT code (143 atoms): 37 s on one H200.", "HSE06 relaxations and searches for lower states under strain of the perfect supercell, in the DFT code, 2 runs (144 atoms): 54 to 107 s each on one H100.", "HSE06 relaxations and searches for lower states under strain of the perfect supercell, in the DFT code (144 atoms): 51 s on one H200.", "HSE06 relaxations and searches for lower states under strain, in the DFT code (143 atoms): 202 s on one H200.", "DD-r²SCAN relaxation and search for lower states of the perfect supercell, in the DFT code (144 atoms): 49 s on one H200.", "DD-r²SCAN relaxation and search for lower states, in the DFT code (143 atoms): 53 s on one H200.", "r²SCAN relaxation and search for lower states of the perfect supercell, in the DFT code (144 atoms): 147 s on 8 vCPUs (AMD EPYC).", "r²SCAN relaxation and search for lower states, in the DFT code (143 atoms): 179 s on 8 vCPUs (AMD EPYC)."]}